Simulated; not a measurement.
{"formula": "Li2SrGeO4", "space_group": "P3_121", "property": "band gap", "method": {"name": "HSE06, without phonons or spin–orbit coupling, but for the values that name the coupling", "program": "dft", "known_error": "In our tests on crystals other than halides to which it gave 4 to 6 eV, HSE06 missed 14 measured band gaps by 0.4 eV on average, nearly always too narrow, and 28 edges of absorption by as much, either way."}, "values": {"band_gap_eV": 5.79, "gap_type": "direct", "valence_top_at": "Γ", "conduction_bottom_at": "Γ", "least_direct_gap_eV": 5.79, "band_gap_with_spin_orbit_eV": 5.79}, "structure": {"cell": {"a": 5.115, "c": 12.643}, "sites": [["Li", "6c", 0.0692, 0.4127, 0.4205], ["Sr", "3a", 0.415, 0, "1/3"], ["Ge", "3b", 0.2824, 0, "5/6"], ["O", "6c", 0.0453, 0.5069, 0.055], ["O", "6c", 0.0834, 0.7611, 0.4978]], "relaxed_in": "r²SCAN", "starting_structure": "a guess, made by putting other elements into another crystal's structure, and relaxing or resizing it with learned potentials"}, "ground_state": {"method": "r²SCAN", "program": "dft", "energy_above_hull_meV_per_atom": 0, "band_gap_eV": 4.71, "magnetic_order": "none"}, "notes_on_the_results": {"notes": ["Spin–orbit coupling doesn't change the gap in r²SCAN on this structure, and so is taken not to change HSE06's."]}, "run_times": {"this_property": ["HSE06 single point with band energies (24 atoms, 36 k-points, bands at 4 k-points): 47 s on 16 vCPUs (AMD EPYC).", "r²SCAN+SOC single point with band energies (24 atoms, 50 k-points, with a search for the band edges over many further k-points): 33 s on 16 vCPUs (AMD EPYC).", "Together these used 21 vCPU-minutes.", "Of these, the runs added for a study of the band edges with spin–orbit coupling (methods run: r²SCAN+SOC) used 8.8 vCPU-minutes.", "A calculation may also rest on runs that weren't added for it."]}}